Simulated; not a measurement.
{"material": "I-42d ZnSnAs₂(110) on P-42₁m BaS₃(001)", "family": "junctions of semiconductors and insulators", "design": {"substrate": "BaS3", "film": "ZnSnAs2", "fit": 1}, "method": "One abrupt interface between two stoichiometric slabs in vacuum, at 0 K, with the film strained to the substrate. Indices are on the axes of each space group's standard setting. Each crystal was relaxed beforehand in r²SCAN+rVV10 in VASP. The learned potential PET-MAD ranked its faces and endings, and with D3 chose the arrangement, and but for magnetic metals and some other magnets set the film's thinning and inner displacements and each slab's far face, which DFT holds as they are. r²SCAN+rVV10 in our DFT code (PAW, 480 eV, dipole correction) relaxed up to 6 Å on each side of the interface, and the same atoms of each slab alone, for up to three pairs of endings. The values are those of the pair with the highest work of separation less the cost of its two cuts, which is the potential's less what the bare slabs gain in DFT. Band edges are those of the unstrained bulk crystals in HSE06, plus any spin–orbit shift from r²SCAN in VASP, lined up by the atoms' potentials in each slab's middle, and followed to the interface along any field there.", "check_against_measurements": {"summary": "The valence offsets were compared with published measurements on 103 pairs, whatever face was measured, and the conduction offsets on 40, many of them derived from measured gaps. They were 0.91 and 0.93 eV off (root mean square). Half of the valence offsets were within 0.38 eV, but 19 missed by over 1 eV, and the worst by 3.9 eV. Sorted afterwards, those with a face that is said to be made neutral by a partly filled plane, or with a warning of a field, did no better than predicting no change, and those with a gap of over 6 eV were about 1.2 eV off. The work and the dipole are unchecked. About a fifth of the library was added after this comparison: most of its magnets, ordered alloys and semimetals, every crystal of over 24 atoms, and those with Pr, Nd or a noble gas.", "properties": {"valence offset": {"bar": "missed, with a mean error in a change of 0.92 eV, against a bar of 0.35 and 1.76 for predicting no change", "least_change_taken_as_resolved": "0.95 eV"}, "conduction offset": {"bar": "missed, with a mean error in a change of 0.70 eV, against a bar of 0.35 and 1.42 for predicting no change", "least_change_taken_as_resolved": "0.95 eV"}}}, "known_limit": "Our DFT code often warns that a k-mesh, which is shifted off Γ, lacks the crystal's symmetry. For 107 bulk crystals with that warning, the HSE06 gaps were within 0.1 eV of VASP's. Its effect on the slabs is untested.", "warnings": ["Nothing tests how far the two crystals would react in time, or whether this interface could be grown. Other faces, endings or oxygen contents can give very different values."], "caution": "Some of these results are doubtful; see the notes after them.", "substrate": {"formula": "BaS3", "space_group": "P-42_1m", "lattice_lengths_A": [6.869, 6.869, 4.164], "face": "(001)", "cells_in_the_ending": 1, "outer_planes_before_relaxing": "S₂, S at 1.1 Å, Ba₂ at 2.0 Å, S at 2.9 Å (the cut goes through a plane of S₄, and leaves it partly filled, with S₂)", "on_the_relaxed_bare_face": "each element's outermost atom lies at a depth of 0.0 Å for S and 1.8 Å for Ba", "hse06_gap_eV": 2.45, "r2scan_rvv10_gap_without_spin_orbit_coupling_eV": 1.77, "spin_orbit_coupling_included": true, "bare_ionisation_energy_eV": 6.48, "bare_electron_affinity_eV": 4.02}, "film": {"formula": "ZnSnAs2", "space_group": "I-42d", "lattice_lengths_A": [5.851, 5.851, 11.709], "face": "(110)", "cells_in_the_ending": 1, "outer_planes_before_relaxing": "ZnSnAs₂, ZnSnAs₂ at 2.2 Å", "on_the_relaxed_bare_face": "each element's outermost atom lies at a depth of 0.0 Å for As, 0.7 Å for Sn and 0.8 Å for Zn", "note": "The lattice lengths are the unstrained crystal's, and the bare levels the strained film's.", "hse06_gap_eV": 0.64, "r2scan_rvv10_gap_without_spin_orbit_coupling_eV": 0.35, "spin_orbit_coupling_included": true, "bare_ionisation_energy_eV": 5.1, "bare_electron_affinity_eV": 4.46}, "fit": "3 cells of ZnSnAs₂(110) on 3 of BaS₃(001), with [1-11] along [100], in 141.5 Å² and 252 atoms; the film is strained by +1.7% and −4.2% in the plane and +1.3% along its normal", "values": {"valence_offset_eV": 1.34, "conduction_offset_eV": -0.46, "work_of_separation_J_per_m2": 0.66, "shortest_distance_across_A": 2.3, "interface_dipole_eV": -0.03, "alignment": "straddling (type I), with the lower conduction edge in ZnSnAs₂ and the higher valence edge in ZnSnAs₂"}, "standard_errors": {}, "definitions": {"valence_offset_eV": "The film's valence edge less the substrate's.", "conduction_offset_eV": "The film's conduction edge less the substrate's.", "work_of_separation_J_per_m2": "The energy to part the interface into two relaxed slabs, with the film still strained.", "shortest_distance_across_A": "The shortest distance between an atom of the substrate and one of the film.", "interface_dipole_eV": "How far joining raises the film's levels against the substrate's, from where a common vacuum level puts them."}, "search": ["the learned potential PET-MAD, with D3's dispersion, relaxed 32 placings, and has a work of separation of 0.63 J/m² for this one", "BaS₃ ends, before relaxing and in one cell of its face, in S₂, S at 1.1 Å, Ba₂ at 2.0 Å, S at 2.9 Å (the cut goes through a plane of S₄, and leaves it partly filled, with S₂)", "ZnSnAs₂ ends, before relaxing and in one cell of its face, in ZnSnAs₂, ZnSnAs₂ at 2.2 Å"], "other_endings": [], "bonding": "shortest distance across 2.30 Å (Zn–S, the film's atom first); contacts within 1.17 times their covalent radii and 0.7 Å of both atoms' shortest: Zn–S 2.1 per nm² at 2.30–2.48 Å, As–S 1.4 per nm² at 2.31–2.32 Å, Sn–S 1.4 per nm² at 2.55–2.60 Å, As–Ba 2.8 per nm² at 3.46–3.87 Å, Sn–Ba 0.7 per nm² at 3.73 Å", "structure": {"cell_A": [[6.869, 0.0, 0.0], [0.0, 20.607, 0.0], [0.0, 0.0, 57.6]], "symbols": "S S S Ba Ba S S S S S S Ba Ba S S S S S S Ba Ba S S S S S S Ba Ba S S S S S S Ba Ba S S S S S S Ba Ba S S S S S S Ba Ba S S S S S S Ba Ba S S S S S S Ba Ba S S S S S S Ba Ba S S S S S S Ba Ba S S S S S S Ba Ba S S S S S S Ba Ba S S S S S S Ba Ba S S S S S S Ba Ba S S S As Zn Sn As As Zn Sn As As Zn Sn As As Zn Sn As As Zn Sn As As Zn Sn As As Zn Sn As As Zn Sn As As Zn Sn As As Zn Sn As As Zn Sn As As Zn Sn As As Zn Sn As As Zn Sn As As Zn Sn As As Zn Sn As As Zn Sn As As Zn Sn As As Zn Sn As As Zn Sn As As Zn Sn As As Zn Sn As As Zn Sn As As Zn Sn As As Zn Sn As As Zn Sn As As Zn Sn As As Zn Sn As As Zn Sn As As Zn Sn As As Zn Sn As As Zn Sn As As Zn Sn As", "substrate_atoms": 120, "positions_from_the_learned_potential_A": [[1.2, 4.65, 7.14], [5.65, 2.23, 7.13], [6.86, 3.44, 8.3], [6.86, 0.01, 8.99], [3.43, 3.44, 8.99], [3.44, 0.0, 9.86], [2.2, 1.24, 10.97], [4.67, 5.63, 10.96], [1.24, 4.68, 11.22], [5.62, 2.19, 11.23], [6.87, 3.43, 12.34], [0.0, 0.0, 13.2], [3.43, 3.43, 13.2], [3.43, 0.0, 14.07], [2.2, 1.23, 15.19], [4.67, 5.64, 15.19], [1.23, 4.67, 15.38], [5.64, 2.2, 15.38], [0.0, 3.43, 16.5], [0.0, 0.0, 17.37], [3.43, 3.43, 17.37], [3.43, 0.0, 18.23], [2.2, 1.23, 19.35], [4.67, 5.64, 19.35], [1.23, 4.67, 19.54], [5.64, 2.2, 19.54], [0.0, 3.43, 20.67], [0.0, 0.0, 21.53], [3.43, 3.43, 21.53], [3.38, 0.04, 22.36], [2.14, 1.31, 23.44], [4.74, 5.6, 23.55], [1.24, 4.75, 23.74], [5.68, 2.18, 23.98], [0.03, 3.56, 24.94], [6.19, 20.25, 26.0], [3.3, 3.4, 25.75], [2.5, 0.29, 26.45], [1.2, 1.5, 27.5], [4.96, 5.39, 27.59], [1.2, 11.52, 7.14], [5.65, 9.1, 7.13], [6.86, 10.31, 8.3], [6.86, 6.88, 8.99], [3.43, 10.31, 8.99], [3.44, 6.87, 9.86], [2.2, 8.11, 10.97], [4.67, 12.5, 10.96], [1.24, 11.54, 11.22], [5.62, 9.06, 11.23], [6.87, 10.3, 12.34], [0.0, 6.87, 13.2], [3.43, 10.3, 13.2], [3.43, 6.87, 14.07], [2.2, 8.1, 15.19], [4.67, 12.51, 15.19], [1.23, 11.53, 15.38], [5.64, 9.07, 15.38], [0.0, 10.3, 16.5], [0.0, 6.87, 17.37], [3.43, 10.3, 17.37], [3.43, 6.87, 18.23], [2.2, 8.1, 19.35], [4.67, 12.51, 19.35], [1.23, 11.53, 19.54], [5.64, 9.07, 19.54], [0.0, 10.3, 20.67], [0.0, 6.87, 21.53], [3.43, 10.3, 21.53], [3.5, 6.85, 22.44], [2.31, 8.14, 23.58], [4.75, 12.45, 23.38], [1.3, 11.54, 23.77], [5.74, 9.05, 23.92], [0.12, 10.32, 24.96], [0.38, 7.03, 25.89], [3.6, 10.53, 25.67], [4.04, 6.93, 26.53], [2.82, 8.17, 27.68], [4.87, 12.61, 27.74], [1.2, 18.39, 7.14], [5.65, 15.97, 7.13], [6.86, 17.18, 8.3], [6.86, 13.75, 8.99], [3.43, 17.18, 8.99], [3.44, 13.74, 9.86], [2.2, 14.98, 10.97], [4.67, 19.36, 10.96], [1.24, 18.41, 11.22], [5.62, 15.93, 11.23], [6.87, 17.17, 12.34], [0.0, 13.74, 13.2], [3.43, 17.17, 13.2], [3.43, 13.74, 14.07], [2.2, 14.97, 15.19], [4.67, 19.38, 15.19], [1.23, 18.4, 15.38], [5.64, 15.94, 15.38], [0.0, 17.17, 16.5], [0.0, 13.74, 17.37], [3.43, 17.17, 17.37], [3.43, 13.74, 18.23], [2.2, 14.97, 19.35], [4.67, 19.38, 19.35], [1.23, 18.4, 19.54], [5.64, 15.94, 19.54], [0.0, 17.17, 20.67], [0.0, 13.74, 21.53], [3.43, 17.17, 21.53], [3.46, 13.69, 22.32], [2.18, 14.89, 23.49], [4.51, 19.34, 23.54], [1.13, 18.41, 23.95], [5.55, 15.87, 23.67], [6.71, 17.09, 24.88], [0.01, 13.7, 25.62], [3.29, 16.76, 25.7], [3.57, 13.61, 26.46], [0.89, 15.97, 27.61], [3.19, 19.26, 27.54], [6.47, 18.96, 50.44], [4.33, 20.0, 49.76], [2.14, 2.71, 49.78], [4.34, 1.71, 50.47], [3.0, 18.74, 48.19], [5.12, 2.51, 48.27], [0.62, 19.74, 48.15], [0.55, 1.76, 47.98], [4.03, 1.75, 46.15], [1.75, 2.57, 45.99], [4.04, 19.73, 46.02], [6.44, 18.77, 45.93], [0.69, 1.59, 44.03], [0.59, 19.73, 43.94], [5.18, 2.56, 43.93], [2.87, 18.93, 43.83], [6.3, 18.93, 41.94], [4.03, 19.73, 41.83], [1.74, 2.56, 41.84], [4.13, 1.59, 41.75], [2.98, 18.76, 39.84], [5.17, 2.56, 39.75], [0.6, 19.73, 39.74], [0.58, 1.76, 39.65], [4.01, 1.76, 37.75], [1.74, 2.56, 37.64], [4.03, 19.74, 37.65], [6.42, 18.76, 37.56], [0.69, 1.59, 35.65], [0.59, 19.73, 35.56], [5.18, 2.56, 35.56], [2.87, 18.93, 35.46], [6.34, 18.92, 33.57], [4.08, 19.77, 33.52], [1.79, 2.57, 33.49], [4.2, 1.62, 33.33], [3.05, 18.83, 31.53], [2.86, 16.41, 31.33], [0.68, 19.82, 31.42], [0.68, 1.81, 31.29], [4.46, 1.99, 29.08], [2.13, 2.54, 29.47], [4.34, 20.09, 29.64], [6.61, 18.9, 29.19], [4.18, 12.1, 50.44], [2.04, 13.13, 49.76], [6.72, 16.45, 49.78], [2.05, 15.45, 50.47], [0.71, 11.87, 48.19], [2.83, 16.25, 48.27], [5.2, 12.87, 48.15], [5.13, 15.5, 47.98], [1.74, 15.49, 46.15], [6.33, 16.31, 45.99], [1.76, 12.86, 46.02], [4.15, 11.9, 45.93], [5.27, 15.32, 44.03], [5.17, 12.86, 43.94], [2.89, 16.3, 43.93], [0.58, 12.06, 43.83], [4.01, 12.06, 41.94], [1.74, 12.86, 41.83], [6.32, 16.3, 41.84], [1.84, 15.32, 41.75], [0.69, 11.89, 39.84], [2.88, 16.29, 39.75], [5.18, 12.86, 39.74], [5.16, 15.5, 39.65], [1.72, 15.5, 37.75], [6.32, 16.29, 37.64], [1.74, 12.87, 37.65], [4.13, 11.89, 37.56], [5.27, 15.32, 35.65], [5.17, 12.86, 35.56], [2.89, 16.3, 35.56], [0.58, 12.06, 35.46], [3.96, 12.03, 33.62], [1.71, 12.87, 33.43], [6.31, 16.29, 33.44], [1.85, 15.34, 33.33], [0.67, 11.83, 31.48], [0.47, 9.39, 31.24], [5.17, 12.83, 31.47], [5.12, 15.47, 31.23], [1.9, 15.14, 29.47], [6.64, 16.51, 29.65], [1.32, 12.6, 29.02], [3.81, 11.64, 29.5], [1.89, 5.23, 50.44], [6.62, 6.27, 49.76], [4.43, 9.58, 49.78], [6.63, 8.58, 50.47], [5.29, 5.0, 48.19], [0.54, 9.38, 48.27], [2.91, 6.0, 48.15], [2.84, 8.63, 47.98], [6.32, 8.62, 46.15], [4.04, 9.44, 45.99], [6.33, 5.99, 46.02], [1.86, 5.03, 45.93], [2.98, 8.45, 44.03], [2.88, 5.99, 43.94], [0.6, 9.43, 43.93], [5.16, 5.19, 43.83], [1.72, 5.2, 41.94], [6.32, 5.99, 41.83], [4.03, 9.43, 41.84], [6.42, 8.46, 41.75], [5.27, 5.02, 39.84], [0.59, 9.43, 39.75], [2.89, 5.99, 39.74], [2.87, 8.63, 39.65], [6.3, 8.63, 37.75], [4.03, 9.43, 37.64], [6.32, 6.0, 37.65], [1.84, 5.02, 37.56], [2.98, 8.45, 35.65], [2.88, 5.99, 35.56], [0.6, 9.43, 35.56], [5.16, 5.19, 35.46], [1.72, 5.19, 33.56], [6.33, 6.02, 33.51], [4.02, 9.38, 33.46], [6.43, 8.46, 33.35], [5.23, 5.04, 31.58], [5.24, 2.6, 31.29], [2.83, 5.93, 31.29], [2.79, 8.58, 31.32], [6.52, 8.69, 29.04], [4.2, 9.11, 29.43], [6.42, 6.17, 29.58], [1.82, 4.99, 29.05]], "relaxed_positions_A": [[1.2, 4.65, 7.14], [5.65, 2.23, 7.13], [6.86, 3.44, 8.3], [6.86, 0.01, 8.99], [3.43, 3.44, 8.99], [3.44, 0.0, 9.86], [2.2, 1.24, 10.97], [4.67, 5.63, 10.96], [1.24, 4.68, 11.22], [5.62, 2.19, 11.23], [6.87, 3.43, 12.34], [0.0, 0.0, 13.2], [3.43, 3.43, 13.2], [3.43, 0.0, 14.07], [2.2, 1.23, 15.19], [4.67, 5.64, 15.19], [1.23, 4.67, 15.38], [5.64, 2.2, 15.38], [0.0, 3.43, 16.5], [0.0, 0.0, 17.37], [3.43, 3.43, 17.37], [3.43, 0.0, 18.23], [2.2, 1.23, 19.35], [4.67, 5.64, 19.35], [1.23, 4.67, 19.54], [5.64, 2.2, 19.54], [0.0, 3.43, 20.67], [0.0, 0.0, 21.53], [3.43, 3.43, 21.53], [3.38, 0.05, 22.32], [2.14, 1.29, 23.41], [4.74, 5.6, 23.54], [1.25, 4.73, 23.72], [5.65, 2.17, 23.95], [0.05, 3.53, 24.92], [6.24, 20.21, 25.97], [3.3, 3.38, 25.82], [2.51, 0.27, 26.45], [1.18, 1.47, 27.48], [4.94, 5.4, 27.58], [1.2, 11.52, 7.14], [5.65, 9.1, 7.13], [6.86, 10.31, 8.3], [6.86, 6.88, 8.99], [3.43, 10.31, 8.99], [3.44, 6.87, 9.86], [2.2, 8.11, 10.97], [4.67, 12.5, 10.96], [1.24, 11.54, 11.22], [5.62, 9.06, 11.23], [6.87, 10.3, 12.34], [0.0, 6.87, 13.2], [3.43, 10.3, 13.2], [3.43, 6.87, 14.07], [2.2, 8.1, 15.19], [4.67, 12.51, 15.19], [1.23, 11.53, 15.38], [5.64, 9.07, 15.38], [0.0, 10.3, 16.5], [0.0, 6.87, 17.37], [3.43, 10.3, 17.37], [3.43, 6.87, 18.23], [2.2, 8.1, 19.35], [4.67, 12.51, 19.35], [1.23, 11.53, 19.54], [5.64, 9.07, 19.54], [0.0, 10.3, 20.67], [0.0, 6.87, 21.53], [3.43, 10.3, 21.53], [3.52, 6.84, 22.42], [2.32, 8.12, 23.56], [4.75, 12.42, 23.34], [1.32, 11.5, 23.74], [5.73, 9.04, 23.84], [0.13, 10.28, 24.91], [0.35, 6.99, 25.88], [3.64, 10.46, 25.72], [3.99, 6.94, 26.51], [2.75, 8.13, 27.68], [4.84, 12.69, 27.67], [1.2, 18.39, 7.14], [5.65, 15.97, 7.13], [6.86, 17.18, 8.3], [6.86, 13.75, 8.99], [3.43, 17.18, 8.99], [3.44, 13.74, 9.86], [2.2, 14.98, 10.97], [4.67, 19.36, 10.96], [1.24, 18.41, 11.22], [5.62, 15.93, 11.23], [6.87, 17.17, 12.34], [0.0, 13.74, 13.2], [3.43, 17.17, 13.2], [3.43, 13.74, 14.07], [2.2, 14.97, 15.19], [4.67, 19.38, 15.19], [1.23, 18.4, 15.38], [5.64, 15.94, 15.38], [0.0, 17.17, 16.5], [0.0, 13.74, 17.37], [3.43, 17.17, 17.37], [3.43, 13.74, 18.23], [2.2, 14.97, 19.35], [4.67, 19.38, 19.35], [1.23, 18.4, 19.54], [5.64, 15.94, 19.54], [0.0, 17.17, 20.67], [0.0, 13.74, 21.53], [3.43, 17.17, 21.53], [3.46, 13.66, 22.31], [2.2, 14.87, 23.46], [4.53, 19.36, 23.49], [1.16, 18.39, 23.88], [5.52, 15.88, 23.65], [6.76, 17.06, 24.82], [0.03, 13.65, 25.62], [3.2, 16.64, 25.87], [3.49, 13.51, 26.28], [0.68, 15.94, 27.65], [3.17, 19.23, 27.56], [6.47, 19.01, 50.41], [4.33, 20.05, 49.73], [2.14, 2.76, 49.75], [4.34, 1.76, 50.44], [3.0, 18.79, 48.16], [5.12, 2.56, 48.24], [0.62, 19.79, 48.12], [0.55, 1.81, 47.95], [4.03, 1.8, 46.12], [1.75, 2.62, 45.96], [4.05, 19.78, 45.99], [6.44, 18.82, 45.9], [0.69, 1.63, 44.0], [0.59, 19.78, 43.91], [5.18, 2.61, 43.91], [2.87, 18.98, 43.81], [6.31, 18.98, 41.91], [4.03, 19.78, 41.8], [1.74, 2.61, 41.81], [4.13, 1.64, 41.72], [2.98, 18.81, 39.81], [5.17, 2.61, 39.72], [0.6, 19.78, 39.72], [0.58, 1.81, 39.62], [4.02, 1.81, 37.72], [1.74, 2.61, 37.61], [4.03, 19.79, 37.62], [6.42, 18.81, 37.53], [0.69, 1.63, 35.62], [0.59, 19.78, 35.54], [5.18, 2.61, 35.53], [2.87, 18.98, 35.43], [6.34, 18.96, 33.54], [4.09, 19.85, 33.51], [1.79, 2.62, 33.47], [4.2, 1.69, 33.3], [3.07, 18.86, 31.53], [2.75, 16.43, 31.27], [0.7, 19.86, 31.42], [0.68, 1.85, 31.28], [4.46, 2.02, 29.02], [2.14, 2.58, 29.47], [4.34, 20.14, 29.64], [6.61, 18.97, 29.18], [4.18, 12.14, 50.41], [2.04, 13.18, 49.73], [6.72, 16.5, 49.75], [2.05, 15.5, 50.44], [0.71, 11.92, 48.16], [2.83, 16.3, 48.24], [5.2, 12.92, 48.12], [5.13, 15.55, 47.95], [1.74, 15.54, 46.12], [6.33, 16.36, 45.96], [1.76, 12.91, 45.99], [4.15, 11.95, 45.9], [5.27, 15.37, 44.0], [5.17, 12.91, 43.91], [2.89, 16.35, 43.91], [0.58, 12.11, 43.81], [4.02, 12.11, 41.91], [1.74, 12.91, 41.8], [6.32, 16.35, 41.81], [1.84, 15.37, 41.72], [0.69, 11.94, 39.81], [2.88, 16.34, 39.72], [5.18, 12.91, 39.72], [5.16, 15.55, 39.62], [1.73, 15.55, 37.72], [6.32, 16.34, 37.61], [1.74, 12.92, 37.62], [4.13, 11.94, 37.53], [5.27, 15.37, 35.62], [5.17, 12.91, 35.54], [2.89, 16.35, 35.53], [0.58, 12.11, 35.43], [3.97, 12.06, 33.57], [1.7, 12.92, 33.4], [6.29, 16.33, 33.42], [1.84, 15.4, 33.31], [0.72, 11.93, 31.4], [0.48, 9.48, 31.16], [5.19, 12.84, 31.42], [5.1, 15.49, 31.2], [2.4, 15.38, 29.09], [6.52, 16.6, 29.61], [1.42, 12.86, 28.99], [3.8, 11.67, 29.45], [1.89, 5.28, 50.41], [6.62, 6.32, 49.73], [4.43, 9.63, 49.75], [6.63, 8.63, 50.44], [5.29, 5.05, 48.16], [0.54, 9.43, 48.24], [2.91, 6.05, 48.12], [2.84, 8.68, 47.95], [6.32, 8.67, 46.12], [4.04, 9.49, 45.96], [6.34, 6.04, 45.99], [1.86, 5.08, 45.9], [2.98, 8.5, 44.0], [2.88, 6.04, 43.91], [0.6, 9.48, 43.91], [5.16, 5.24, 43.81], [1.73, 5.25, 41.91], [6.32, 6.04, 41.8], [4.03, 9.48, 41.81], [6.42, 8.5, 41.72], [5.27, 5.07, 39.81], [0.59, 9.48, 39.72], [2.89, 6.04, 39.72], [2.87, 8.68, 39.62], [6.31, 8.68, 37.72], [4.03, 9.48, 37.61], [6.32, 6.05, 37.62], [1.84, 5.07, 37.53], [2.98, 8.5, 35.62], [2.88, 6.04, 35.54], [0.6, 9.48, 35.53], [5.16, 5.24, 35.43], [1.72, 5.24, 33.51], [6.33, 6.1, 33.48], [4.02, 9.43, 33.43], [6.44, 8.55, 33.29], [5.24, 5.09, 31.54], [5.25, 2.65, 31.23], [2.83, 5.96, 31.24], [2.78, 8.6, 31.28], [6.5, 8.75, 28.94], [4.2, 9.16, 29.41], [6.42, 6.23, 29.54], [1.79, 5.0, 28.99]], "largest_force_eV_per_A": 0.043}, "notes_on_the_results": {"warnings": ["BaS₃'s bare levels, and so the dipole, are those of its partly filled plane, and may be far from a real surface's. So may the line-up, where the crystals hardly bond.", "The joined cell has rearranged, moving an atom of S in BaS₃ by 1.8 Å, and another search could end elsewhere.", "The crystals have begun to react or mix, and the values include that. These atoms have lost at least half of their shortest bonds to their own crystal, and are bonded to the other: 1 S of BaS₃ (from S to Zn)."]}, "run_times": ["structure search with the learned potential PET-MAD and D3 (252 atoms): 676 s on 16 vCPUs (AMD EPYC).", "r²SCAN+rVV10 potentials and edges of a bulk crystal in our DFT code, 2 runs (8 atoms): 6 to 10 s each on 16 vCPUs (AMD EPYC, Intel Xeon).", "HSE06 band edges of a bulk crystal in our DFT code, 2 runs (8 atoms): 9 to 15 s each on 16 vCPUs (AMD EPYC, Intel Xeon).", "r²SCAN+rVV10 relaxation of a slab in our DFT code, 3 runs (120 to 252 atoms): 122 to 2,577 s each on 16 vCPUs (AMD EPYC, Intel Xeon).", "r²SCAN+rVV10 single point of a slab in our DFT code (252 atoms): 582 s on 60 vCPUs (Intel Xeon).", "r²SCAN+rVV10 single point of a slab in our DFT code, 2 runs (120 to 132 atoms): 125 to 282 s each on 16 vCPUs (AMD EPYC, Intel Xeon)."]}